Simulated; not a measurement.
{"series": "Reactions with CH4 in the gas: oxidative addition, by its C–H", "what_changes": "the precursor, which may be a fragment of one or the product of its earlier exchanges, and may never have been made", "about": "These values are gathered from the members' own records, and the series may have further members that aren't given here. A pair of members is compared in the methods that have both. The methods disagree on it if two put it in opposite orders, each by more than any stated margin, and it's otherwise too close to tell if one is within that margin. Signs are counted likewise. A percentage is null where the mean size is within the margin. Agreement between methods doesn't show that they're right.", "quantities": [{"quantity": "the reaction's enthalpy at 298 K, in kJ/mol", "methods_and_checks": ["Single points in def2-TZVPD in PySCF, on ωB97X-D3(BJ) structures (or in a few cases ωB97X-V's) that the learned potential OrbMol-v2 proposed, with harmonic thermal terms. Each is one reaction of free molecules in the gas, which was listed by rule, and the pair may react faster in another way. Against measurements on small molecules, ωB97M-V missed three of our five marks. Its reaction enthalpies are off by 7 kJ/mol on average (8%) in 27 cases with no transition metal, which passed, and by 20 (24%) in 14 with one, which missed. Its 16 rates of abstraction are off threefold on average, which passed. Its 12 other rates are off twentyfold, and their changes between like cases by 106%, which missed. The worst are its only two of transition metals: Ti(NMe2)4 with NH3 is ten million times too slow, for no known reason, and Fe(CO)4 with H2, which changes spin, 20,000 times too fast. Its 20 activation energies are off by 7 kJ/mol (42%), which missed. In that order CCSD(T), which lacks that Ti case, is off by 6%, 16%, elevenfold, eightfold and 21%. Four more cases have no calculated rate. Nearly all the rates are of silanes and germanes, and none is of Mo, W, Ru, Rh or Ir, nor of an exchange between centres, a silylation, an addition to an oxo or a transfer of O."], "members": [{"member": "Co(CH2CHCH2)(CO)2 + CH4 → CoH(CH2CHCH2)(CH3)(CO)2", "note": "Its own record has doubts.", "ωB97M-V": 106.2, "PW6B95-D3(BJ)": 123.2, "PBE0-D3(BJ)": 113.3, "r²SCAN-D4": 97.5}, {"member": "Co(CO)2(NO) + CH4 → CoH(CH3)(CO)2(NO)", "note": "Its own record has doubts.", "ωB97M-V": 97.8, "PW6B95-D3(BJ)": 103.7, "PBE0-D3(BJ)": 91.6, "r²SCAN-D4": 48.1}, {"member": "Co(CO)3 + CH4 → CoH(CH3)(CO)3", "note": "Its own record has doubts.", "ωB97M-V": 76.9, "PW6B95-D3(BJ)": 90.1, "PBE0-D3(BJ)": 81.2, "r²SCAN-D4": 61.6}, {"member": "CoCl2 + CH4 → CoH(CH3)Cl2 (CoCl2 as a quartet)", "note": "Its own record has doubts.", "ωB97M-V": 238.0, "PW6B95-D3(BJ)": 222.8, "PBE0-D3(BJ)": 214.9, "r²SCAN-D4": 132.2}, {"member": "CoH(PF3)3 + CH4 → CoH2(CH3)(PF3)3", "note": "Its own record has doubts.", "ωB97M-V": 8.9, "PW6B95-D3(BJ)": 27.4, "PBE0-D3(BJ)": 11.8, "r²SCAN-D4": -3.1}, {"member": "CuCl + CH4 → CuH(CH3)Cl (CuH(CH3)Cl as a triplet)", "note": "Its own record has doubts.", "ωB97M-V": 270.0, "PW6B95-D3(BJ)": 257.0, "PBE0-D3(BJ)": 241.0, "r²SCAN-D4": 183.0}, {"member": "Ir(C2H4)(acac) + CH4 → IrH(C2H4)(acac)(CH3) (acac is acetylacetonate, C5H7O2)", "note": "Its own record has doubts.", "ωB97M-V": -91.6, "PW6B95-D3(BJ)": -81.7, "PBE0-D3(BJ)": -96.3, "r²SCAN-D4": -105.3}, {"member": "Ir(C2H4)Cp + CH4 → IrH(C2H4)(CH3)Cp (Cp is cyclopentadienyl, C5H5)", "note": "Its own record has doubts.", "ωB97M-V": -98.1, "PW6B95-D3(BJ)": -83.0, "PBE0-D3(BJ)": -96.8, "r²SCAN-D4": -102.4}, {"member": "Ir(CH2CHCH2)(CO)2 + CH4 → IrH(CH2CHCH2)(CH3)(CO)2", "note": "Its own record has doubts.", "ωB97M-V": 39.1, "PW6B95-D3(BJ)": 60.0, "PBE0-D3(BJ)": 46.4, "r²SCAN-D4": 44.9}, {"member": "Ir(CH2CHCH2)(CO)3 + CH4 → IrH(CH2CHCH2)(CH3)(CO)3", "note": "Its own record has doubts.", "ωB97M-V": 64.0, "PW6B95-D3(BJ)": 80.4, "PBE0-D3(BJ)": 74.2, "r²SCAN-D4": 72.7}, {"member": "Ir(EtCp) + CH4 → IrH(EtCp)(CH3) (EtCp is ethylcyclopentadienyl, C7H9) (Ir(EtCp) as a triplet)", "note": "Its own record has doubts.", "ωB97M-V": -213.6, "PW6B95-D3(BJ)": -209.4, "PBE0-D3(BJ)": -216.4, "r²SCAN-D4": -218.7}, {"member": "Ir(EtCp)(CO) + CH4 → IrH(EtCp)(CH3)(CO) (EtCp is ethylcyclopentadienyl, C7H9) (Ir(EtCp)(CO) as a triplet)", "note": "Its own record has doubts.", "ωB97M-V": -162.2, "PW6B95-D3(BJ)": -151.0, "PBE0-D3(BJ)": -159.2, "r²SCAN-D4": -154.1}, {"member": "Ir(Me-amd)(CO) + CH4 → IrH(Me-amd)(CH3)(CO) (Me-amd is N,N'-dimethylacetamidinate, C4H9N2)", "note": "Its own record has doubts.", "ωB97M-V": -95.9, "PW6B95-D3(BJ)": -82.7, "PBE0-D3(BJ)": -98.5, "r²SCAN-D4": -104.3}, {"member": "Ir(Me-amd)(CO)2 + CH4 → IrH(Me-amd)(CH3)(CO)2 (Me-amd is N,N'-dimethylacetamidinate, C4H9N2)", "note": "Its own record has doubts.", "ωB97M-V": 36.4, "PW6B95-D3(BJ)": 56.1, "PBE0-D3(BJ)": 43.0, "r²SCAN-D4": 40.3}, {"member": "Ir(MeCp) + CH4 → IrH(MeCp)(CH3) (MeCp is methylcyclopentadienyl, C6H7) (Ir(MeCp) as a triplet)", "note": "Its own record has doubts.", "ωB97M-V": -212.7, "PW6B95-D3(BJ)": -209.0, "PBE0-D3(BJ)": -216.0, "r²SCAN-D4": -218.4}, {"member": "Ir(acac) + CH4 → IrH(acac)(CH3) (acac is acetylacetonate, C5H7O2)", "note": "Its own record has doubts.", "ωB97M-V": -141.7, "PW6B95-D3(BJ)": -130.6, "PBE0-D3(BJ)": -142.2, "r²SCAN-D4": -152.4}, {"member": "Ir(acac)(CO) + CH4 → IrH(acac)(CH3)(CO) (acac is acetylacetonate, C5H7O2)", "note": "Its own record has doubts.", "ωB97M-V": -117.1, "PW6B95-D3(BJ)": -105.5, "PBE0-D3(BJ)": -120.4, "r²SCAN-D4": -124.9}, {"member": "Ir(acac)(CO)2 + CH4 → IrH(acac)(CH3)(CO)2 (acac is acetylacetonate, C5H7O2)", "note": "Its own record has doubts.", "ωB97M-V": 50.3, "PW6B95-D3(BJ)": 71.2, "PBE0-D3(BJ)": 59.0, "r²SCAN-D4": 54.1}, {"member": "Ir(acac)(cod) + CH4 → IrH(acac)(CH3)(cod) (acac is acetylacetonate, C5H7O2) (cod is 1,5-cyclooctadiene, C8H12)", "note": "Its own record has doubts.", "ωB97M-V": 50.4, "PW6B95-D3(BJ)": 68.0, "PBE0-D3(BJ)": 57.6, "r²SCAN-D4": 47.3}, {"member": "Ir(hfac)(CO) + CH4 → IrH(hfac)(CH3)(CO) (hfac is hexafluoroacetylacetonate, C5HO2F6)", "note": "Its own record has doubts.", "ωB97M-V": -126.5, "PW6B95-D3(BJ)": -115.5, "PBE0-D3(BJ)": -129.9, "r²SCAN-D4": -134.8}, {"member": "Ir(hfac)(CO)2 + CH4 → IrH(hfac)(CH3)(CO)2 (hfac is hexafluoroacetylacetonate, C5HO2F6)", "note": "Its own record has doubts.", "ωB97M-V": 39.7, "PW6B95-D3(BJ)": 61.1, "PBE0-D3(BJ)": 49.1, "r²SCAN-D4": 44.1}, {"member": "IrCl(CO)2 + CH4 → IrH(CH3)Cl(CO)2", "note": "Its own record has doubts.", "ωB97M-V": -9.3, "PW6B95-D3(BJ)": 10.7, "PBE0-D3(BJ)": 0.7, "r²SCAN-D4": 0.7}, {"member": "IrCl(CO)3 + CH4 → IrH(CH3)Cl(CO)3", "note": "Its own record has doubts.", "ωB97M-V": 39.3, "PW6B95-D3(BJ)": 62.0, "PBE0-D3(BJ)": 48.1, "r²SCAN-D4": 48.4}, {"member": "IrCl3 + CH4 → IrH(CH3)Cl3 (IrCl3 as a triplet)", "note": "Its own record has doubts.", "ωB97M-V": 13.9, "PW6B95-D3(BJ)": 16.2, "PBE0-D3(BJ)": 6.5, "r²SCAN-D4": -2.1}, {"member": "IrCp + CH4 → IrH(CH3)Cp (Cp is cyclopentadienyl, C5H5) (IrCp as a triplet)", "note": "Its own record has doubts.", "ωB97M-V": -206.1, "PW6B95-D3(BJ)": -203.8, "PBE0-D3(BJ)": -211.3, "r²SCAN-D4": -215.4}, {"member": "IrCp(CO) + CH4 → IrH(CH3)Cp(CO) (Cp is cyclopentadienyl, C5H5) (IrCp(CO) as a triplet)", "note": "Its own record has doubts.", "ωB97M-V": -158.9, "PW6B95-D3(BJ)": -148.2, "PBE0-D3(BJ)": -158.0, "r²SCAN-D4": -154.1}, {"member": "IrH(CO)3 + CH4 → IrH2(CH3)(CO)3", "note": "Its own record has doubts.", "ωB97M-V": -1.8, "PW6B95-D3(BJ)": 21.1, "PBE0-D3(BJ)": 4.5, "r²SCAN-D4": 2.5}, {"member": "IrH(PF3)3 + CH4 → IrH2(CH3)(PF3)3", "note": "Its own record has doubts.", "ωB97M-V": -34.2, "PW6B95-D3(BJ)": -12.5, "PBE0-D3(BJ)": -30.7, "r²SCAN-D4": -31.9}, {"member": "Mo(C6H6)(CO)2 + CH4 → MoH(C6H6)(CH3)(CO)2 (C6H6 is benzene, C6H6)", "note": "Its own record has doubts.", "ωB97M-V": -16.0, "PW6B95-D3(BJ)": 0.5, "PBE0-D3(BJ)": -7.8, "r²SCAN-D4": -12.9}, {"member": "Mo(CH2CHCH2)Cp(CO) + CH4 → MoH(CH2CHCH2)(CH3)Cp(CO) (Cp is cyclopentadienyl, C5H5)", "note": "Its own record has doubts.", "ωB97M-V": 0.5, "PW6B95-D3(BJ)": 3.5, "PBE0-D3(BJ)": -6.1, "r²SCAN-D4": -9.9}, {"member": "Mo(CH2CHCHCH2)2 + CH4 → MoH(CH2CHCHCH2)2(CH3) (Mo(CH2CHCHCH2)2 as a triplet)", "note": "Its own record has doubts.", "ωB97M-V": -15.6, "PW6B95-D3(BJ)": -14.8, "PBE0-D3(BJ)": -13.7, "r²SCAN-D4": -23.7}, {"member": "Mo(CO)5 + CH4 → MoH(CH3)(CO)5", "note": "Its own record has doubts.", "ωB97M-V": 70.1, "PW6B95-D3(BJ)": 96.8, "PBE0-D3(BJ)": 88.1, "r²SCAN-D4": 90.2}, {"member": "Mo(EtCp)2 + CH4 → MoH(EtCp)2(CH3) (EtCp is ethylcyclopentadienyl, C7H9) (Mo(EtCp)2 as a triplet)", "note": "Its own record has doubts.", "ωB97M-V": -10.7, "PW6B95-D3(BJ)": -17.9, "PBE0-D3(BJ)": -13.0, "r²SCAN-D4": -22.6}, {"member": "MoBr4 + CH4 → MoH(CH3)Br4 (MoBr4 as a triplet)", "note": "Its own record has doubts.", "ωB97M-V": 222.5, "PW6B95-D3(BJ)": 207.6, "PBE0-D3(BJ)": 202.1, "r²SCAN-D4": 189.1}, {"member": "MoCp(CO)(NO) + CH4 → MoH(CH3)Cp(CO)(NO) (Cp is cyclopentadienyl, C5H5)", "note": "Its own record has doubts.", "ωB97M-V": -35.0, "PW6B95-D3(BJ)": -25.0, "PBE0-D3(BJ)": -35.8, "r²SCAN-D4": -41.6}, {"member": "MoCp2 + CH4 → MoH(CH3)Cp2 (Cp is cyclopentadienyl, C5H5) (MoCp2 as a triplet)", "note": "Its own record has doubts.", "ωB97M-V": -9.2, "PW6B95-D3(BJ)": -17.2, "PBE0-D3(BJ)": -14.7, "r²SCAN-D4": -25.0}, {"member": "MoHCp(CO)2 + CH4 → MoH2(CH3)Cp(CO)2 (Cp is cyclopentadienyl, C5H5)", "note": "Its own record has doubts.", "ωB97M-V": -21.5, "PW6B95-D3(BJ)": -13.0, "PBE0-D3(BJ)": -26.3, "r²SCAN-D4": -28.5}, {"member": "MoI4 + CH4 → MoH(CH3)I4 (MoI4 as a triplet)", "note": "Its own record has doubts.", "ωB97M-V": 213.4, "PW6B95-D3(BJ)": 195.6, "PBE0-D3(BJ)": 191.1, "r²SCAN-D4": 186.9}, {"member": "NbCp(CO)3 + CH4 → NbH(CH3)Cp(CO)3 (Cp is cyclopentadienyl, C5H5)", "note": "Its own record has doubts.", "ωB97M-V": -9.2, "PW6B95-D3(BJ)": 9.6, "PBE0-D3(BJ)": 6.2, "r²SCAN-D4": 11.0}, {"member": "Ni(CO)3 + CH4 → NiH(CH3)(CO)3", "note": "Its own record has doubts.", "ωB97M-V": 133.0, "PW6B95-D3(BJ)": 145.0, "PBE0-D3(BJ)": 133.3, "r²SCAN-D4": 115.5}, {"member": "Ni(PF3)3 + CH4 → NiH(CH3)(PF3)3", "note": "Its own record has doubts.", "ωB97M-V": 77.7, "PW6B95-D3(BJ)": 90.9, "PBE0-D3(BJ)": 74.7, "r²SCAN-D4": 51.3}, {"member": "NiCl2 + CH4 → NiH(CH3)Cl2 (NiCl2 as a triplet)", "note": "Its own record has doubts.", "ωB97M-V": 185.0, "PW6B95-D3(BJ)": 184.0, "PBE0-D3(BJ)": 176.5, "r²SCAN-D4": 111.8}, {"member": "Pt(CH2CHCH2)2 + CH4 → PtH(CH2CHCH2)2(CH3)", "note": "Its own record has doubts.", "ωB97M-V": 116.6, "PW6B95-D3(BJ)": 125.6, "PBE0-D3(BJ)": 111.5, "r²SCAN-D4": 99.7}, {"member": "Pt(CH3)2 + CH4 → PtH(CH3)3", "note": "Its own record has doubts.", "ωB97M-V": 90.8, "PBE0-D3(BJ)": 87.6, "r²SCAN-D4": 77.8}, {"member": "Pt(CH3)2(CO) + CH4 → PtH(CH3)3(CO)", "note": "Its own record has doubts.", "ωB97M-V": 122.7, "PW6B95-D3(BJ)": 137.2, "PBE0-D3(BJ)": 125.1, "r²SCAN-D4": 118.2}, {"member": "Pt(CH3)2(CO)2 + CH4 → PtH(CH3)3(CO)2", "note": "Its own record has doubts.", "ωB97M-V": 141.9, "PW6B95-D3(BJ)": 155.2, "PBE0-D3(BJ)": 141.1, "r²SCAN-D4": 134.2}, {"member": "Pt(CH3)2(cod) + CH4 → PtH(CH3)3(cod) (cod is 1,5-cyclooctadiene, C8H12)", "note": "Its own record has doubts.", "ωB97M-V": 130.4, "PW6B95-D3(BJ)": 143.1, "PBE0-D3(BJ)": 133.5, "r²SCAN-D4": 127.0}, {"member": "Pt(PF3)3 + CH4 → PtH(CH3)(PF3)3", "note": "Its own record has doubts.", "ωB97M-V": 70.2, "PW6B95-D3(BJ)": 88.2, "PBE0-D3(BJ)": 68.2, "r²SCAN-D4": 62.2}, {"member": "Pt(acac)2 + CH4 → PtH(acac)2(CH3) (acac is acetylacetonate, C5H7O2)", "note": "Its own record has doubts.", "ωB97M-V": 66.6, "PW6B95-D3(BJ)": 77.0, "PBE0-D3(BJ)": 61.1, "r²SCAN-D4": 43.5}, {"member": "PtCl2(CO) + CH4 → PtH(CH3)Cl2(CO)", "note": "Its own record has doubts.", "ωB97M-V": 33.1, "PW6B95-D3(BJ)": 47.7, "PBE0-D3(BJ)": 40.4, "r²SCAN-D4": 37.5}, {"member": "PtCl2(CO)2 + CH4 → PtH(CH3)Cl2(CO)2", "note": "Its own record has doubts.", "ωB97M-V": 135.1, "PW6B95-D3(BJ)": 154.9, "PBE0-D3(BJ)": 149.9, "r²SCAN-D4": 151.9}, {"member": "Rh(C2H4)(acac) + CH4 → RhH(C2H4)(acac)(CH3) (acac is acetylacetonate, C5H7O2)", "note": "Its own record has doubts.", "ωB97M-V": -4.9, "PW6B95-D3(BJ)": 1.8, "PBE0-D3(BJ)": -12.7, "r²SCAN-D4": -34.4}, {"member": "Rh(C2H4)2(acac) + CH4 → RhH(C2H4)2(acac)(CH3) (acac is acetylacetonate, C5H7O2)", "note": "Its own record has doubts.", "ωB97M-V": 98.6, "PW6B95-D3(BJ)": 114.7, "PBE0-D3(BJ)": 106.1, "r²SCAN-D4": 96.2}, {"member": "Rh(C2H4)Cp + CH4 → RhH(C2H4)(CH3)Cp (Cp is cyclopentadienyl, C5H5)", "note": "Its own record has doubts.", "ωB97M-V": -26.0, "PW6B95-D3(BJ)": -16.9, "PBE0-D3(BJ)": -30.8, "r²SCAN-D4": -49.3}, {"member": "Rh(CH2CHCH2)(CO)2 + CH4 → RhH(CH2CHCH2)(CH3)(CO)2", "note": "Its own record has doubts.", "ωB97M-V": 112.6, "PW6B95-D3(BJ)": 127.9, "PBE0-D3(BJ)": 116.8, "r²SCAN-D4": 104.0}, {"member": "Rh(EtCp) + CH4 → RhH(EtCp)(CH3) (EtCp is ethylcyclopentadienyl, C7H9) (Rh(EtCp) as a triplet)", "note": "Its own record has doubts.", "ωB97M-V": -52.8, "PW6B95-D3(BJ)": -51.9, "PBE0-D3(BJ)": -64.1, "r²SCAN-D4": -100.8}, {"member": "Rh(EtCp)(CO) + CH4 → RhH(EtCp)(CH3)(CO) (EtCp is ethylcyclopentadienyl, C7H9)", "note": "Its own record has doubts.", "ωB97M-V": -68.3, "PW6B95-D3(BJ)": -58.4, "PBE0-D3(BJ)": -72.5, "r²SCAN-D4": -88.0}, {"member": "Rh(Me-amd)(CO) + CH4 → RhH(Me-amd)(CH3)(CO) (Me-amd is N,N'-dimethylacetamidinate, C4H9N2)", "note": "Its own record has doubts.", "ωB97M-V": -17.2, "PW6B95-D3(BJ)": -7.8, "PBE0-D3(BJ)": -23.1, "r²SCAN-D4": -42.6}, {"member": "Rh(Me-amd)(CO)2 + CH4 → RhH(Me-amd)(CH3)(CO)2 (Me-amd is N,N'-dimethylacetamidinate, C4H9N2)", "note": "Its own record has doubts.", "ωB97M-V": 99.9, "PW6B95-D3(BJ)": 114.5, "PBE0-D3(BJ)": 104.7, "r²SCAN-D4": 93.5}, {"member": "Rh(MeCp) + CH4 → RhH(MeCp)(CH3) (MeCp is methylcyclopentadienyl, C6H7) (Rh(MeCp) as a triplet)", "note": "Its own record has doubts.", "ωB97M-V": -51.2, "PW6B95-D3(BJ)": -50.1, "PBE0-D3(BJ)": -62.6, "r²SCAN-D4": -99.5}, {"member": "Rh(acac) + CH4 → RhH(acac)(CH3) (acac is acetylacetonate, C5H7O2) (Rh(acac) as a triplet)", "note": "Its own record has doubts.", "ωB97M-V": -21.4, "PW6B95-D3(BJ)": -25.6, "PBE0-D3(BJ)": -34.4, "r²SCAN-D4": -75.0}, {"member": "Rh(acac)(CO) + CH4 → RhH(acac)(CH3)(CO) (acac is acetylacetonate, C5H7O2)", "note": "Its own record has doubts.", "ωB97M-V": -25.5, "PW6B95-D3(BJ)": -17.1, "PBE0-D3(BJ)": -32.5, "r²SCAN-D4": -53.4}, {"member": "Rh(acac)(cod) + CH4 → RhH(acac)(CH3)(cod) (acac is acetylacetonate, C5H7O2) (cod is 1,5-cyclooctadiene, C8H12)", "note": "Its own record has doubts.", "ωB97M-V": 107.4, "PW6B95-D3(BJ)": 121.7, "PBE0-D3(BJ)": 115.7, "r²SCAN-D4": 98.6}, {"member": "Rh(hfac)(CO) + CH4 → RhH(hfac)(CH3)(CO) (hfac is hexafluoroacetylacetonate, C5HO2F6)", "note": "Its own record has doubts.", "ωB97M-V": -32.2, "PW6B95-D3(BJ)": -25.5, "PBE0-D3(BJ)": -41.2, "r²SCAN-D4": -64.2}, {"member": "Rh(hfac)(CO)2 + CH4 → RhH(hfac)(CH3)(CO)2 (hfac is hexafluoroacetylacetonate, C5HO2F6)", "note": "Its own record has doubts.", "ωB97M-V": 97.1, "PW6B95-D3(BJ)": 114.4, "PBE0-D3(BJ)": 105.0, "r²SCAN-D4": 89.4}, {"member": "RhCl(CO) + CH4 → RhH(CH3)Cl(CO) (RhCl(CO) as a triplet)", "note": "Its own record has doubts.", "ωB97M-V": -35.5, "PW6B95-D3(BJ)": -43.1, "PBE0-D3(BJ)": -51.9, "r²SCAN-D4": -88.9}, {"member": "RhCl(CO)2 + CH4 → RhH(CH3)Cl(CO)2", "note": "Its own record has doubts.", "ωB97M-V": 47.7, "PW6B95-D3(BJ)": 61.9, "PBE0-D3(BJ)": 53.9, "r²SCAN-D4": 41.3}, {"member": "RhCl(PF3) + CH4 → RhH(CH3)Cl(PF3) (RhCl(PF3) as a triplet)", "note": "Its own record has doubts.", "ωB97M-V": -41.8, "PW6B95-D3(BJ)": -46.6, "PBE0-D3(BJ)": -55.2, "r²SCAN-D4": -91.3}, {"member": "RhCl(PF3)2 + CH4 → RhH(CH3)Cl(PF3)2", "note": "Its own record has doubts.", "ωB97M-V": 41.2, "PW6B95-D3(BJ)": 52.4, "PBE0-D3(BJ)": 40.0, "r²SCAN-D4": 28.4}, {"member": "RhCp + CH4 → RhH(CH3)Cp (Cp is cyclopentadienyl, C5H5) (RhCp as a triplet)", "note": "Its own record has doubts.", "ωB97M-V": -41.5, "PW6B95-D3(BJ)": -41.0, "PBE0-D3(BJ)": -53.0, "r²SCAN-D4": -89.6}, {"member": "RhCp(CO) + CH4 → RhH(CH3)Cp(CO) (Cp is cyclopentadienyl, C5H5)", "note": "Its own record has doubts.", "ωB97M-V": -67.0, "PW6B95-D3(BJ)": -57.3, "PBE0-D3(BJ)": -72.5, "r²SCAN-D4": -90.1}, {"member": "RhH(PF3)3 + CH4 → RhH2(CH3)(PF3)3", "note": "Its own record has doubts.", "ωB97M-V": 44.8, "PW6B95-D3(BJ)": 61.3, "PBE0-D3(BJ)": 44.2, "r²SCAN-D4": 29.7}, {"member": "Ru(C2H5)Cp(CO) + CH4 → RuH(C2H5)(CH3)Cp(CO) (Cp is cyclopentadienyl, C5H5)", "note": "Its own record has doubts.", "ωB97M-V": 63.1, "PW6B95-D3(BJ)": 72.9, "PBE0-D3(BJ)": 61.4, "r²SCAN-D4": 49.9}, {"member": "Ru(C6H6) + CH4 → RuH(C6H6)(CH3) (C6H6 is benzene, C6H6) (Ru(C6H6) as a triplet)", "note": "Its own record has doubts.", "ωB97M-V": -67.8, "PW6B95-D3(BJ)": -63.4, "PBE0-D3(BJ)": -71.4, "r²SCAN-D4": -98.3}, {"member": "Ru(CH2CHCH2)2 + CH4 → RuH(CH2CHCH2)2(CH3)", "note": "Its own record has doubts.", "ωB97M-V": -4.7, "PW6B95-D3(BJ)": 4.9, "PBE0-D3(BJ)": -5.4, "r²SCAN-D4": -15.1}, {"member": "Ru(CH2CHCHCH2)(CO)2 + CH4 → RuH(CH2CHCHCH2)(CH3)(CO)2", "note": "Its own record has doubts.", "ωB97M-V": 30.5, "PW6B95-D3(BJ)": 47.7, "PBE0-D3(BJ)": 37.2, "r²SCAN-D4": 33.0}, {"member": "Ru(CH3)Cp(CO) + CH4 → RuH(CH3)2Cp(CO) (Cp is cyclopentadienyl, C5H5)", "note": "Its own record has doubts.", "ωB97M-V": 4.9, "PW6B95-D3(BJ)": 14.4, "PBE0-D3(BJ)": -0.7, "r²SCAN-D4": -9.8}, {"member": "Ru(CO)3 + CH4 → RuH(CH3)(CO)3", "note": "Its own record has doubts.", "ωB97M-V": -68.4, "PW6B95-D3(BJ)": -46.4, "PBE0-D3(BJ)": -56.5, "r²SCAN-D4": -60.3}, {"member": "Ru(CO)4 + CH4 → RuH(CH3)(CO)4", "note": "Its own record has doubts.", "ωB97M-V": -36.5, "PW6B95-D3(BJ)": -5.9, "PBE0-D3(BJ)": -17.7, "r²SCAN-D4": -20.4}, {"member": "Ru(Me-amd)2(CO) + CH4 → RuH(Me-amd)2(CH3)(CO) (Me-amd is N,N'-dimethylacetamidinate, C4H9N2)", "note": "Its own record has doubts.", "ωB97M-V": 80.7, "PW6B95-D3(BJ)": 90.6, "PBE0-D3(BJ)": 78.2, "r²SCAN-D4": 61.7}, {"member": "Ru(PF3)4 + CH4 → RuH(CH3)(PF3)4", "note": "Its own record has doubts.", "ωB97M-V": -82.9, "PW6B95-D3(BJ)": -53.6, "PBE0-D3(BJ)": -68.4, "r²SCAN-D4": -72.3}, {"member": "Ru(PhEt) + CH4 → RuH(PhEt)(CH3) (PhEt is ethylbenzene, C8H10) (Ru(PhEt) as a triplet)", "ωB97M-V": -75.2, "PW6B95-D3(BJ)": -71.3, "PBE0-D3(BJ)": -77.3, "r²SCAN-D4": -102.9}, {"member": "Ru(chd)(CO)2 + CH4 → RuH(CH3)(chd)(CO)2 (chd is 1,3-cyclohexadiene, C6H8)", "note": "Its own record has doubts.", "ωB97M-V": 39.4, "PW6B95-D3(BJ)": 58.0, "PBE0-D3(BJ)": 48.0, "r²SCAN-D4": 45.3}, {"member": "Ru(cod)(CO)2 + CH4 → RuH(CH3)(cod)(CO)2 (cod is 1,5-cyclooctadiene, C8H12)", "note": "Its own record has doubts.", "ωB97M-V": -14.4, "PW6B95-D3(BJ)": 12.4, "PBE0-D3(BJ)": 4.1, "r²SCAN-D4": 8.1}, {"member": "Ru(cymene) + CH4 → RuH(cymene)(CH3) (cymene is p-cymene, C10H14) (Ru(cymene) as a triplet)", "ωB97M-V": -81.7, "PW6B95-D3(BJ)": -76.8, "PBE0-D3(BJ)": -84.3, "r²SCAN-D4": -109.9}, {"member": "Ru(dmbd)(CO)2 + CH4 → RuH(dmbd)(CH3)(CO)2 (dmbd is 2,3-dimethylbutadiene, C6H10)", "note": "Its own record has doubts.", "ωB97M-V": 27.4, "PW6B95-D3(BJ)": 46.1, "PBE0-D3(BJ)": 35.1, "r²SCAN-D4": 30.9}, {"member": "Ru(tmm)(CO)2 + CH4 → RuH(CH3)(tmm)(CO)2 (tmm is trimethylenemethane, C4H6)", "note": "Its own record has doubts.", "ωB97M-V": 190.9, "PW6B95-D3(BJ)": 205.5, "PBE0-D3(BJ)": 190.9, "r²SCAN-D4": 182.3}, {"member": "RuCl2(CO)2 + CH4 → RuH(CH3)Cl2(CO)2", "note": "Its own record has doubts.", "ωB97M-V": 78.3, "PW6B95-D3(BJ)": 90.2, "PBE0-D3(BJ)": 82.7, "r²SCAN-D4": 74.4}, {"member": "TaHCp2 + CH4 → TaH2(CH3)Cp2 (Cp is cyclopentadienyl, C5H5) (TaHCp2 as a triplet)", "note": "Its own record has doubts.", "ωB97M-V": -35.9, "PW6B95-D3(BJ)": -40.1, "PBE0-D3(BJ)": -33.7, "r²SCAN-D4": -33.6}, {"member": "W(CO)5 + CH4 → WH(CH3)(CO)5", "note": "Its own record has doubts.", "ωB97M-V": 27.6, "PW6B95-D3(BJ)": 59.2, "PBE0-D3(BJ)": 52.4, "r²SCAN-D4": 60.4}, {"member": "WCp2 + CH4 → WH(CH3)Cp2 (Cp is cyclopentadienyl, C5H5) (WCp2 as a triplet)", "note": "Its own record has doubts.", "ωB97M-V": -72.7, "PW6B95-D3(BJ)": -78.8, "PBE0-D3(BJ)": -74.3, "r²SCAN-D4": -74.8}], "agreement": {"margin": 4.0, "all methods": {"on_each_member's_sign": {"agree": 80, "disagree": 5, "too_close_to_tell": 6}, "on_each_pair's_order": {"agree": 3736, "disagree": 156, "too_close_to_tell": 203}}, "PBE0-D3(BJ) against ωB97M-V": {"on_each_member's_sign": {"agree": 85, "disagree": 2, "too_close_to_tell": 4}, "on_each_pair's_order": {"agree": 3894, "disagree": 44, "too_close_to_tell": 157}, "mean_difference": 0.0022, "mean_absolute_difference_as_percent_of_the_mean_size": 9.4, "mean_absolute_difference_in_changes_between_members_as_percent_of_their_mean_size": 9.5}, "r²SCAN-D4 against ωB97M-V": {"on_each_member's_sign": {"agree": 83, "disagree": 3, "too_close_to_tell": 5}, "on_each_pair's_order": {"agree": 3764, "disagree": 139, "too_close_to_tell": 192}, "mean_difference": -12.7, "mean_absolute_difference_as_percent_of_the_mean_size": 23.4, "mean_absolute_difference_in_changes_between_members_as_percent_of_their_mean_size": 21.3}, "PW6B95-D3(BJ) against ωB97M-V": {"on_each_member's_sign": {"agree": 82, "disagree": 4, "too_close_to_tell": 4}, "on_each_pair's_order": {"agree": 3799, "disagree": 46, "too_close_to_tell": 160}, "mean_difference": 10.4, "mean_absolute_difference_as_percent_of_the_mean_size": 16.7, "mean_absolute_difference_in_changes_between_members_as_percent_of_their_mean_size": 10.3}}}, {"quantity": "the enthalpy of the fastest path's highest saddle over the free reactants at 298 K, in kJ/mol", "methods_and_checks": ["Single points in def2-TZVPD in PySCF, on ωB97X-D3(BJ) structures (or in a few cases ωB97X-V's) that the learned potential OrbMol-v2 proposed, with harmonic thermal terms. Each is one reaction of free molecules in the gas, which was listed by rule, and the pair may react faster in another way. Against measurements on small molecules, ωB97M-V missed three of our five marks. Its reaction enthalpies are off by 7 kJ/mol on average (8%) in 27 cases with no transition metal, which passed, and by 20 (24%) in 14 with one, which missed. Its 16 rates of abstraction are off threefold on average, which passed. Its 12 other rates are off twentyfold, and their changes between like cases by 106%, which missed. The worst are its only two of transition metals: Ti(NMe2)4 with NH3 is ten million times too slow, for no known reason, and Fe(CO)4 with H2, which changes spin, 20,000 times too fast. Its 20 activation energies are off by 7 kJ/mol (42%), which missed. In that order CCSD(T), which lacks that Ti case, is off by 6%, 16%, elevenfold, eightfold and 21%. Four more cases have no calculated rate. Nearly all the rates are of silanes and germanes, and none is of Mo, W, Ru, Rh or Ir, nor of an exchange between centres, a silylation, an addition to an oxo or a transfer of O."], "members": [{"member": "Co(CH2CHCH2)(CO)2 + CH4 → CoH(CH2CHCH2)(CH3)(CO)2", "note": "Its own record has doubts.", "ωB97M-V": 120.2, "PW6B95-D3(BJ)": 136.8, "PBE0-D3(BJ)": 124.4, "r²SCAN-D4": 104.9}, {"member": "Co(CO)2(NO) + CH4 → CoH(CH3)(CO)2(NO)", "note": "Its own record has doubts.", "ωB97M-V": 128.3, "PW6B95-D3(BJ)": 134.9, "PBE0-D3(BJ)": 122.7, "r²SCAN-D4": 81.3}, {"member": "Co(CO)3 + CH4 → CoH(CH3)(CO)3", "note": "Its own record has doubts.", "ωB97M-V": 84.5, "PW6B95-D3(BJ)": 96.5, "PBE0-D3(BJ)": 85.1, "r²SCAN-D4": 64.2}, {"member": "CoCl2 + CH4 → CoH(CH3)Cl2 (CoCl2 as a quartet)", "note": "Its own record has doubts.", "ωB97M-V": 241.4, "PW6B95-D3(BJ)": 225.2, "PBE0-D3(BJ)": 217.3, "r²SCAN-D4": 136.5}, {"member": "CoH(PF3)3 + CH4 → CoH2(CH3)(PF3)3", "note": "Its own record has doubts.", "ωB97M-V": 36.9, "PW6B95-D3(BJ)": 52.3, "PBE0-D3(BJ)": 35.5, "r²SCAN-D4": 18.0}, {"member": "Ir(C2H4)(acac) + CH4 → IrH(C2H4)(acac)(CH3) (acac is acetylacetonate, C5H7O2)", "note": "Its own record has doubts.", "ωB97M-V": -73.2, "PW6B95-D3(BJ)": -66.5, "PBE0-D3(BJ)": -81.3, "r²SCAN-D4": -85.6}, {"member": "Ir(C2H4)Cp + CH4 → IrH(C2H4)(CH3)Cp (Cp is cyclopentadienyl, C5H5)", "note": "Its own record has doubts.", "ωB97M-V": -31.7, "PW6B95-D3(BJ)": -20.1, "PBE0-D3(BJ)": -34.1, "r²SCAN-D4": -33.7}, {"member": "Ir(CH2CHCH2)(CO)2 + CH4 → IrH(CH2CHCH2)(CH3)(CO)2", "note": "Its own record has doubts.", "ωB97M-V": 126.4, "PW6B95-D3(BJ)": 143.1, "PBE0-D3(BJ)": 126.2, "r²SCAN-D4": 125.9}, {"member": "Ir(CH2CHCH2)(CO)3 + CH4 → IrH(CH2CHCH2)(CH3)(CO)3", "note": "Its own record has doubts.", "ωB97M-V": 158.6, "PW6B95-D3(BJ)": 170.9, "PBE0-D3(BJ)": 160.8, "r²SCAN-D4": 158.6}, {"member": "Ir(EtCp) + CH4 → IrH(EtCp)(CH3) (EtCp is ethylcyclopentadienyl, C7H9) (Ir(EtCp) as a triplet)", "note": "Its own record has doubts.", "ωB97M-V": -50.6, "PW6B95-D3(BJ)": -52.7, "PBE0-D3(BJ)": -57.2, "r²SCAN-D4": -55.3}, {"member": "Ir(Me-amd)(CO) + CH4 → IrH(Me-amd)(CH3)(CO) (Me-amd is N,N'-dimethylacetamidinate, C4H9N2)", "note": "Its own record has doubts.", "ωB97M-V": -67.2, "PW6B95-D3(BJ)": -59.2, "PBE0-D3(BJ)": -75.1, "r²SCAN-D4": -77.0}, {"member": "Ir(Me-amd)(CO)2 + CH4 → IrH(Me-amd)(CH3)(CO)2 (Me-amd is N,N'-dimethylacetamidinate, C4H9N2)", "note": "Its own record has doubts.", "ωB97M-V": 147.4, "PW6B95-D3(BJ)": 160.3, "PBE0-D3(BJ)": 144.2, "r²SCAN-D4": 140.3}, {"member": "Ir(MeCp) + CH4 → IrH(MeCp)(CH3) (MeCp is methylcyclopentadienyl, C6H7) (Ir(MeCp) as a triplet)", "note": "Its own record has doubts.", "ωB97M-V": -47.6, "PW6B95-D3(BJ)": -44.4, "PBE0-D3(BJ)": -45.7, "r²SCAN-D4": -38.1}, {"member": "Ir(acac) + CH4 → IrH(acac)(CH3) (acac is acetylacetonate, C5H7O2)", "note": "Its own record has doubts.", "ωB97M-V": -79.7, "PW6B95-D3(BJ)": -73.1, "PBE0-D3(BJ)": -85.8, "r²SCAN-D4": -86.3}, {"member": "Ir(acac)(CO) + CH4 → IrH(acac)(CH3)(CO) (acac is acetylacetonate, C5H7O2)", "note": "Its own record has doubts.", "ωB97M-V": -83.6, "PW6B95-D3(BJ)": -76.9, "PBE0-D3(BJ)": -91.7, "r²SCAN-D4": -92.7}, {"member": "Ir(acac)(CO)2 + CH4 → IrH(acac)(CH3)(CO)2 (acac is acetylacetonate, C5H7O2)", "note": "Its own record has doubts.", "ωB97M-V": 163.8, "PW6B95-D3(BJ)": 178.4, "PBE0-D3(BJ)": 163.4, "r²SCAN-D4": 159.5}, {"member": "Ir(acac)(cod) + CH4 → IrH(acac)(CH3)(cod) (acac is acetylacetonate, C5H7O2) (cod is 1,5-cyclooctadiene, C8H12)", "note": "Its own record has doubts.", "ωB97M-V": 126.4, "PW6B95-D3(BJ)": 140.6, "PBE0-D3(BJ)": 124.3, "r²SCAN-D4": 117.3}, {"member": "Ir(hfac)(CO) + CH4 → IrH(hfac)(CH3)(CO) (hfac is hexafluoroacetylacetonate, C5HO2F6)", "note": "Its own record has doubts.", "ωB97M-V": -91.8, "PW6B95-D3(BJ)": -85.3, "PBE0-D3(BJ)": -99.9, "r²SCAN-D4": -101.3}, {"member": "Ir(hfac)(CO)2 + CH4 → IrH(hfac)(CH3)(CO)2 (hfac is hexafluoroacetylacetonate, C5HO2F6)", "note": "Its own record has doubts.", "ωB97M-V": 145.3, "PW6B95-D3(BJ)": 159.3, "PBE0-D3(BJ)": 145.6, "r²SCAN-D4": 142.7}, {"member": "IrCl(CO)2 + CH4 → IrH(CH3)Cl(CO)2", "note": "Its own record has doubts.", "ωB97M-V": 30.2, "PW6B95-D3(BJ)": 43.6, "PBE0-D3(BJ)": 33.0, "r²SCAN-D4": 33.4}, {"member": "IrCl(CO)3 + CH4 → IrH(CH3)Cl(CO)3", "note": "Its own record has doubts.", "ωB97M-V": 138.5, "PW6B95-D3(BJ)": 155.7, "PBE0-D3(BJ)": 138.1, "r²SCAN-D4": 136.8}, {"member": "IrCl3 + CH4 → IrH(CH3)Cl3 (IrCl3 as a triplet)", "note": "Its own record has doubts.", "ωB97M-V": 32.6, "PBE0-D3(BJ)": 19.2, "r²SCAN-D4": 9.6}, {"member": "IrH(CO)3 + CH4 → IrH2(CH3)(CO)3", "note": "Its own record has doubts.", "ωB97M-V": 90.0, "PW6B95-D3(BJ)": 108.4, "PBE0-D3(BJ)": 88.6, "r²SCAN-D4": 86.9}, {"member": "IrH(PF3)3 + CH4 → IrH2(CH3)(PF3)3", "note": "Its own record has doubts.", "ωB97M-V": 44.5, "PW6B95-D3(BJ)": 62.7, "PBE0-D3(BJ)": 43.9, "r²SCAN-D4": 45.4}, {"member": "Mo(C6H6)(CO)2 + CH4 → MoH(C6H6)(CH3)(CO)2 (C6H6 is benzene, C6H6)", "note": "Its own record has doubts.", "ωB97M-V": 36.9, "PW6B95-D3(BJ)": 41.6, "PBE0-D3(BJ)": 28.5, "r²SCAN-D4": 22.5}, {"member": "Mo(CH2CHCH2)Cp(CO) + CH4 → MoH(CH2CHCH2)(CH3)Cp(CO) (Cp is cyclopentadienyl, C5H5)", "note": "Its own record has doubts.", "ωB97M-V": 41.8, "PW6B95-D3(BJ)": 42.1, "PBE0-D3(BJ)": 26.9, "r²SCAN-D4": 25.0}, {"member": "Mo(CH2CHCHCH2)2 + CH4 → MoH(CH2CHCHCH2)2(CH3) (Mo(CH2CHCHCH2)2 as a triplet)", "note": "Its own record has doubts.", "ωB97M-V": 12.7, "PW6B95-D3(BJ)": 13.3, "PBE0-D3(BJ)": 12.5, "r²SCAN-D4": 10.9}, {"member": "Mo(CO)5 + CH4 → MoH(CH3)(CO)5", "note": "Its own record has doubts.", "ωB97M-V": 94.1, "PW6B95-D3(BJ)": 113.3, "PBE0-D3(BJ)": 106.2, "r²SCAN-D4": 106.6}, {"member": "Mo(EtCp)2 + CH4 → MoH(EtCp)2(CH3) (EtCp is ethylcyclopentadienyl, C7H9) (Mo(EtCp)2 as a triplet)", "note": "Its own record has doubts.", "ωB97M-V": 63.3, "PW6B95-D3(BJ)": 52.1, "PBE0-D3(BJ)": 54.1, "r²SCAN-D4": 51.0}, {"member": "MoBr4 + CH4 → MoH(CH3)Br4 (MoBr4 as a triplet)", "note": "Its own record has doubts.", "ωB97M-V": 220.7, "PW6B95-D3(BJ)": 208.3, "PBE0-D3(BJ)": 202.4, "r²SCAN-D4": 192.3}, {"member": "MoCp(CO)(NO) + CH4 → MoH(CH3)Cp(CO)(NO) (Cp is cyclopentadienyl, C5H5)", "note": "Its own record has doubts.", "ωB97M-V": -2.9, "PW6B95-D3(BJ)": 1.6, "PBE0-D3(BJ)": -13.5, "r²SCAN-D4": -17.4}, {"member": "MoCp2 + CH4 → MoH(CH3)Cp2 (Cp is cyclopentadienyl, C5H5) (MoCp2 as a triplet)", "note": "Its own record has doubts.", "ωB97M-V": 62.6, "PW6B95-D3(BJ)": 50.9, "PBE0-D3(BJ)": 51.8, "r²SCAN-D4": 47.9}, {"member": "MoHCp(CO)2 + CH4 → MoH2(CH3)Cp(CO)2 (Cp is cyclopentadienyl, C5H5)", "note": "Its own record has doubts.", "ωB97M-V": 9.2, "PW6B95-D3(BJ)": 14.6, "PBE0-D3(BJ)": -0.7, "r²SCAN-D4": -0.9}, {"member": "NbCp(CO)3 + CH4 → NbH(CH3)Cp(CO)3 (Cp is cyclopentadienyl, C5H5)", "note": "Its own record has doubts.", "ωB97M-V": 65.5, "PW6B95-D3(BJ)": 64.7, "PBE0-D3(BJ)": 50.7, "r²SCAN-D4": 50.8}, {"member": "Ni(CO)3 + CH4 → NiH(CH3)(CO)3", "note": "Its own record has doubts.", "ωB97M-V": 224.4, "PW6B95-D3(BJ)": 226.7, "PBE0-D3(BJ)": 212.1, "r²SCAN-D4": 197.8}, {"member": "Pt(CH2CHCH2)2 + CH4 → PtH(CH2CHCH2)2(CH3)", "note": "Its own record has doubts.", "ωB97M-V": 180.0, "PW6B95-D3(BJ)": 191.1, "PBE0-D3(BJ)": 175.2, "r²SCAN-D4": 168.5}, {"member": "Pt(CH3)2(CO)2 + CH4 → PtH(CH3)3(CO)2", "note": "Its own record has doubts.", "ωB97M-V": 230.4, "PW6B95-D3(BJ)": 241.2, "PBE0-D3(BJ)": 225.3, "r²SCAN-D4": 219.3}, {"member": "Pt(CH3)2(cod) + CH4 → PtH(CH3)3(cod) (cod is 1,5-cyclooctadiene, C8H12)", "note": "Its own record has doubts.", "ωB97M-V": 204.9, "PW6B95-D3(BJ)": 216.7, "PBE0-D3(BJ)": 199.8, "r²SCAN-D4": 196.5}, {"member": "Pt(PF3)3 + CH4 → PtH(CH3)(PF3)3", "note": "Its own record has doubts.", "ωB97M-V": 126.0, "PW6B95-D3(BJ)": 141.2, "PBE0-D3(BJ)": 123.2, "r²SCAN-D4": 118.8}, {"member": "Pt(acac)2 + CH4 → PtH(acac)2(CH3) (acac is acetylacetonate, C5H7O2)", "note": "Its own record has doubts.", "ωB97M-V": 156.8, "PBE0-D3(BJ)": 160.4, "r²SCAN-D4": 162.1}, {"member": "PtCl2(CO) + CH4 → PtH(CH3)Cl2(CO)", "note": "Its own record has doubts.", "ωB97M-V": 41.5, "PW6B95-D3(BJ)": 55.8, "PBE0-D3(BJ)": 47.7, "r²SCAN-D4": 47.3}, {"member": "PtCl2(CO)2 + CH4 → PtH(CH3)Cl2(CO)2", "note": "Its own record has doubts.", "ωB97M-V": 213.9, "PW6B95-D3(BJ)": 226.7, "PBE0-D3(BJ)": 214.5, "r²SCAN-D4": 212.9}, {"member": "Rh(C2H4)(acac) + CH4 → RhH(C2H4)(acac)(CH3) (acac is acetylacetonate, C5H7O2)", "note": "Its own record has doubts.", "ωB97M-V": -7.1, "PW6B95-D3(BJ)": -1.0, "PBE0-D3(BJ)": -15.7, "r²SCAN-D4": -36.1}, {"member": "Rh(C2H4)2(acac) + CH4 → RhH(C2H4)2(acac)(CH3) (acac is acetylacetonate, C5H7O2)", "note": "Its own record has doubts.", "ωB97M-V": 138.7, "PW6B95-D3(BJ)": 151.7, "PBE0-D3(BJ)": 137.0, "r²SCAN-D4": 122.6}, {"member": "Rh(C2H4)Cp + CH4 → RhH(C2H4)(CH3)Cp (Cp is cyclopentadienyl, C5H5)", "note": "Its own record has doubts.", "ωB97M-V": 0.5, "PW6B95-D3(BJ)": 8.1, "PBE0-D3(BJ)": -7.0, "r²SCAN-D4": -19.2}, {"member": "Rh(CH2CHCH2)(CO)2 + CH4 → RhH(CH2CHCH2)(CH3)(CO)2", "note": "Its own record has doubts.", "ωB97M-V": 156.0, "PW6B95-D3(BJ)": 170.6, "PBE0-D3(BJ)": 156.6, "r²SCAN-D4": 148.4}, {"member": "Rh(EtCp)(CO) + CH4 → RhH(EtCp)(CH3)(CO) (EtCp is ethylcyclopentadienyl, C7H9)", "note": "Its own record has doubts.", "ωB97M-V": -22.1, "PW6B95-D3(BJ)": -14.0, "PBE0-D3(BJ)": -30.2, "r²SCAN-D4": -39.1}, {"member": "Rh(Me-amd)(CO) + CH4 → RhH(Me-amd)(CH3)(CO) (Me-amd is N,N'-dimethylacetamidinate, C4H9N2)", "note": "Its own record has doubts.", "ωB97M-V": -11.1, "PW6B95-D3(BJ)": -3.0, "PBE0-D3(BJ)": -19.0, "r²SCAN-D4": -36.2}, {"member": "Rh(Me-amd)(CO)2 + CH4 → RhH(Me-amd)(CH3)(CO)2 (Me-amd is N,N'-dimethylacetamidinate, C4H9N2)", "note": "Its own record has doubts.", "ωB97M-V": 160.2, "PW6B95-D3(BJ)": 171.2, "PBE0-D3(BJ)": 158.7, "r²SCAN-D4": 148.3}, {"member": "Rh(MeCp) + CH4 → RhH(MeCp)(CH3) (MeCp is methylcyclopentadienyl, C6H7) (Rh(MeCp) as a triplet)", "note": "Its own record has doubts.", "ωB97M-V": 8.1, "PW6B95-D3(BJ)": 9.2, "PBE0-D3(BJ)": -1.8, "r²SCAN-D4": -24.4}, {"member": "Rh(acac) + CH4 → RhH(acac)(CH3) (acac is acetylacetonate, C5H7O2) (Rh(acac) as a triplet)", "note": "Its own record has doubts.", "ωB97M-V": -10.9, "PW6B95-D3(BJ)": -16.4, "PBE0-D3(BJ)": -25.6, "r²SCAN-D4": -59.7}, {"member": "Rh(acac)(CO) + CH4 → RhH(acac)(CH3)(CO) (acac is acetylacetonate, C5H7O2)", "note": "Its own record has doubts.", "ωB97M-V": -18.2, "PW6B95-D3(BJ)": -11.3, "PBE0-D3(BJ)": -27.1, "r²SCAN-D4": -43.8}, {"member": "Rh(acac)(cod) + CH4 → RhH(acac)(CH3)(cod) (acac is acetylacetonate, C5H7O2) (cod is 1,5-cyclooctadiene, C8H12)", "note": "Its own record has doubts.", "ωB97M-V": 155.5, "PW6B95-D3(BJ)": 167.7, "PBE0-D3(BJ)": 155.4, "r²SCAN-D4": 140.9}, {"member": "Rh(hfac)(CO) + CH4 → RhH(hfac)(CH3)(CO) (hfac is hexafluoroacetylacetonate, C5HO2F6)", "note": "Its own record has doubts.", "ωB97M-V": -23.6, "PW6B95-D3(BJ)": -18.1, "PBE0-D3(BJ)": -34.0, "r²SCAN-D4": -52.5}, {"member": "Rh(hfac)(CO)2 + CH4 → RhH(hfac)(CH3)(CO)2 (hfac is hexafluoroacetylacetonate, C5HO2F6)", "note": "Its own record has doubts.", "ωB97M-V": 154.6, "PW6B95-D3(BJ)": 167.3, "PBE0-D3(BJ)": 155.9, "r²SCAN-D4": 145.8}, {"member": "RhCl(CO) + CH4 → RhH(CH3)Cl(CO) (RhCl(CO) as a triplet)", "note": "Its own record has doubts.", "ωB97M-V": 13.0, "PW6B95-D3(BJ)": 7.0, "PBE0-D3(BJ)": -1.6, "r²SCAN-D4": -26.7}, {"member": "RhCl(CO)2 + CH4 → RhH(CH3)Cl(CO)2", "note": "Its own record has doubts.", "ωB97M-V": 61.3, "PW6B95-D3(BJ)": 72.4, "PBE0-D3(BJ)": 63.6, "r²SCAN-D4": 53.5}, {"member": "RhCl(PF3) + CH4 → RhH(CH3)Cl(PF3) (RhCl(PF3) as a triplet)", "note": "Its own record has doubts.", "ωB97M-V": 12.2, "PW6B95-D3(BJ)": 7.7, "PBE0-D3(BJ)": 0.0, "r²SCAN-D4": -24.5}, {"member": "RhCl(PF3)2 + CH4 → RhH(CH3)Cl(PF3)2", "note": "Its own record has doubts.", "ωB97M-V": 53.3, "PW6B95-D3(BJ)": 64.0, "PBE0-D3(BJ)": 53.8, "r²SCAN-D4": 53.2}, {"member": "RhCp(CO) + CH4 → RhH(CH3)Cp(CO) (Cp is cyclopentadienyl, C5H5)", "note": "Its own record has doubts.", "ωB97M-V": -25.9, "PW6B95-D3(BJ)": -18.7, "PBE0-D3(BJ)": -34.1, "r²SCAN-D4": -44.9}, {"member": "RhH(PF3)3 + CH4 → RhH2(CH3)(PF3)3", "note": "Its own record has doubts.", "ωB97M-V": 84.3, "PW6B95-D3(BJ)": 99.0, "PBE0-D3(BJ)": 80.9, "r²SCAN-D4": 70.8}, {"member": "Ru(C2H5)Cp(CO) + CH4 → RuH(C2H5)(CH3)Cp(CO) (Cp is cyclopentadienyl, C5H5)", "note": "Its own record has doubts.", "ωB97M-V": 71.3, "PW6B95-D3(BJ)": 80.1, "PBE0-D3(BJ)": 67.5, "r²SCAN-D4": 59.1}, {"member": "Ru(CH2CHCH2)2 + CH4 → RuH(CH2CHCH2)2(CH3)", "note": "Its own record has doubts.", "ωB97M-V": 27.0, "PW6B95-D3(BJ)": 33.9, "PBE0-D3(BJ)": 20.1, "r²SCAN-D4": 9.4}, {"member": "Ru(CH2CHCHCH2)(CO)2 + CH4 → RuH(CH2CHCHCH2)(CH3)(CO)2", "note": "Its own record has doubts.", "ωB97M-V": 54.7, "PW6B95-D3(BJ)": 71.3, "PBE0-D3(BJ)": 57.9, "r²SCAN-D4": 57.1}, {"member": "Ru(CH3)Cp(CO) + CH4 → RuH(CH3)2Cp(CO) (Cp is cyclopentadienyl, C5H5)", "note": "Its own record has doubts.", "ωB97M-V": 12.6, "PW6B95-D3(BJ)": 21.1, "PBE0-D3(BJ)": 5.1, "r²SCAN-D4": -1.2}, {"member": "Ru(CO)3 + CH4 → RuH(CH3)(CO)3", "note": "Its own record has doubts.", "ωB97M-V": -7.5, "PW6B95-D3(BJ)": 3.2, "PBE0-D3(BJ)": -7.7, "r²SCAN-D4": -11.1}, {"member": "Ru(CO)4 + CH4 → RuH(CH3)(CO)4", "note": "Its own record has doubts.", "ωB97M-V": 48.3, "PW6B95-D3(BJ)": 72.5, "PBE0-D3(BJ)": 56.8, "r²SCAN-D4": 53.6}, {"member": "Ru(Me-amd)2(CO) + CH4 → RuH(Me-amd)2(CH3)(CO) (Me-amd is N,N'-dimethylacetamidinate, C4H9N2)", "note": "Its own record has doubts.", "ωB97M-V": 117.9, "PW6B95-D3(BJ)": 121.5, "PBE0-D3(BJ)": 105.2, "r²SCAN-D4": 89.0}, {"member": "Ru(PF3)4 + CH4 → RuH(CH3)(PF3)4", "note": "Its own record has doubts.", "ωB97M-V": 8.0, "PW6B95-D3(BJ)": 32.7, "PBE0-D3(BJ)": 14.9, "r²SCAN-D4": 12.2}, {"member": "Ru(chd)(CO)2 + CH4 → RuH(CH3)(chd)(CO)2 (chd is 1,3-cyclohexadiene, C6H8)", "note": "Its own record has doubts.", "ωB97M-V": 56.9, "PW6B95-D3(BJ)": 74.8, "PBE0-D3(BJ)": 60.8, "r²SCAN-D4": 60.5}, {"member": "Ru(cod)(CO)2 + CH4 → RuH(CH3)(cod)(CO)2 (cod is 1,5-cyclooctadiene, C8H12)", "note": "Its own record has doubts.", "ωB97M-V": 51.4, "PW6B95-D3(BJ)": 75.8, "PBE0-D3(BJ)": 60.9, "r²SCAN-D4": 66.8}, {"member": "Ru(dmbd)(CO)2 + CH4 → RuH(dmbd)(CH3)(CO)2 (dmbd is 2,3-dimethylbutadiene, C6H10)", "note": "Its own record has doubts.", "ωB97M-V": 52.0, "PW6B95-D3(BJ)": 69.9, "PBE0-D3(BJ)": 56.5, "r²SCAN-D4": 55.7}, {"member": "RuCl2(CO)2 + CH4 → RuH(CH3)Cl2(CO)2", "note": "Its own record has doubts.", "ωB97M-V": 129.6, "PW6B95-D3(BJ)": 133.2, "PBE0-D3(BJ)": 124.4, "r²SCAN-D4": 116.3}, {"member": "TaHCp2 + CH4 → TaH2(CH3)Cp2 (Cp is cyclopentadienyl, C5H5) (TaHCp2 as a triplet)", "note": "Its own record has doubts.", "ωB97M-V": 32.9, "PW6B95-D3(BJ)": 22.8, "PBE0-D3(BJ)": 24.2, "r²SCAN-D4": 26.9}, {"member": "W(CO)5 + CH4 → WH(CH3)(CO)5", "note": "Its own record has doubts.", "ωB97M-V": 65.2, "PW6B95-D3(BJ)": 84.9, "PBE0-D3(BJ)": 78.1, "r²SCAN-D4": 82.3}], "agreement": {"margin": 4.0, "all methods": {"on_each_member's_sign": {"agree": 65, "disagree": 4, "too_close_to_tell": 6}, "on_each_pair's_order": {"agree": 2540, "disagree": 91, "too_close_to_tell": 144}}, "PBE0-D3(BJ) against ωB97M-V": {"on_each_member's_sign": {"agree": 69, "disagree": 0, "too_close_to_tell": 6}, "on_each_pair's_order": {"agree": 2625, "disagree": 23, "too_close_to_tell": 127}, "mean_difference": -4.02, "mean_absolute_difference_as_percent_of_the_mean_size": 7.7, "mean_absolute_difference_in_changes_between_members_as_percent_of_their_mean_size": 8.4}, "r²SCAN-D4 against ωB97M-V": {"on_each_member's_sign": {"agree": 68, "disagree": 3, "too_close_to_tell": 4}, "on_each_pair's_order": {"agree": 2560, "disagree": 74, "too_close_to_tell": 141}, "mean_difference": -12.2, "mean_absolute_difference_as_percent_of_the_mean_size": 17.7, "mean_absolute_difference_in_changes_between_members_as_percent_of_their_mean_size": 17.8}, "PW6B95-D3(BJ) against ωB97M-V": {"on_each_member's_sign": {"agree": 68, "disagree": 0, "too_close_to_tell": 5}, "on_each_pair's_order": {"agree": 2473, "disagree": 34, "too_close_to_tell": 121}, "mean_difference": 8.53, "mean_absolute_difference_as_percent_of_the_mean_size": 13.1, "mean_absolute_difference_in_changes_between_members_as_percent_of_their_mean_size": 10.1}}}]}